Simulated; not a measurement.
{"formula": "Au(AsF6)F", "space_group": "Imma", "property": "band gap", "method": {"name": "HSE06, without phonons or spin–orbit coupling, but for the values that name the coupling", "program": "dft", "known_error": "We have no test on such magnets, and in our tests on 44 magnetic insulators of 3d metals HSE06 missed the measured gap by 0.7 eV on average."}, "notes": ["That is with the moments along c, and is only an estimate, since a magnet's band edges may be other states in the two methods.", "Coordinates of k are in the reciprocal axes of the conventional cell.", "The remaining notes are on the crystal's structure and ground state.", "r²SCAN can choose the wrong magnetic order, or give one to a crystal that really has none."], "structure": {"cell": {"a": 7.406, "b": 11.094, "c": 6.972}, "sites": [["Au", "4c", 0.25, 0.25, 0.25], ["As", "4a", 0, 0, 0], ["F", "4e", 0, 0.25, 0.3691], ["F", "8h", 0, 0.0105, 0.2457], ["F", "16j", 0.1672, 0.1121, 0.9884]], "relaxed_in": "r²SCAN", "starting_structure": "a guess, made by putting other elements into another crystal's structure, and relaxing or resizing it with learned potentials"}, "values": {"band_gap_eV": 2.64, "gap_type": "indirect", "valence_top_at": "zone-boundary point k = (0, 1, 0)", "conduction_bottom_at": "zone-boundary point k = (0.5, 0, 0.5)", "least_direct_gap_eV": 2.73, "least_direct_gap_at": "zone-boundary point k = (0.5, 0, 0.5)", "band_gap_with_spin_orbit_eV": 2.38, "sizes_of_the_largest_moments_within_atomic_spheres_μB": {"Au": 0.55}}, "ground_state": {"method": "r²SCAN", "program": "dft", "energy_above_hull_meV_per_atom": 16, "band_gap_eV": 1.02, "band_gap_with_spin_orbit_eV": 0.76, "magnetic_order": "antiferromagnetic"}, "notes_on_the_results": {"notes": ["The gap with spin–orbit coupling is HSE06's, less the 0.26 eV that the coupling takes from the gap in r²SCAN on this structure.", "The remaining notes are on the crystal's structure and ground state.", "Another structure of this formula, one built by analogy with a form of HgAsF₇, in space group P2_1/c, lies 13 meV per atom below the crystal."]}, "run_times": {"this_property": ["HSE06 single point with band energies (18 atoms, 3×3×3 k-mesh, bands at 4 k-points, spin-polarised): 42 s on 16 vCPUs (AMD EPYC)."]}}